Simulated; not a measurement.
{"title": "I dissolved in W, between its sites and at its vacancies", "series": ["I in elemental metals, at vacancies", "I in elemental metals, between the sites", "Light impurities in W, at vacancies", "Light impurities in W, between the sites"], "method": "Plane-wave PAW DFT in VASP 6.6.1, in a neutral periodic cell of the ideal crystal, of fixed size, with no spin–orbit coupling. The supercells have no spin, though PBEsol tested the guest's main structures for a moment. The learned potentials PET-OMat-S 1.0 and PET-MAD-S 1.6 proposed structures and shaped the optimiser's steps, and give none of the values. r²SCAN relaxed them with quicker settings: a coarse 2×2×2 k-mesh, a smearing of 0.2 eV, a cutoff of 400 eV, and softer PAW datasets, some with fewer semicore shells. Those also gave the guest's force constants, by central differences with the host held still. Its final energies are single points at 500 eV, with the recommended or harder datasets, on a 5×5×5 mesh in the coarse mesh's density (Harris's energy), extrapolated from a smearing of 0.1 eV to none. For those each structure was given any symmetry that it had within 0.1 Å, and stretched to those datasets' lattice, which was relaxed at 800 eV. r²SCAN+rVV10, PBEsol and RPBE gave single points at those structures on the coarse mesh, stretched to each one's own lattice (for r²SCAN+rVV10 only to first order, by the pressure), and take r²SCAN's correction for the mesh and its force constants. Each relaxed its own gases and elements.", "search": "Each potential relaxed the guest from starts all over the crystal and within 2.8 Å of each vacancy, and shook the lowest forms. r²SCAN screened the unlike low ones by single points, and relaxed the likeliest. A lower form can be missed, and the guest meets no other defect or guest. Twenty random cases were searched again, harder and from another seed but with the same potentials. They gave no lower interstitial, and one trap that was 0.04 eV lower. ", "definitions": "A solution energy is that of putting one guest atom in the crystal, in the lowest form found, and is positive where that costs energy. It's static unless it has the zero-point energies, of the guest and the gas alone. At a vacancy the guest may take the empty site or lie beside it, and the removed atom joins the host. A binding energy is that gained when an interstitial guest meets a vacancy that is already there. A solubility is the guests per host atom in equilibrium with 1 bar of each named gas, for an ideal gas and guests that don't meet. Above about −2 it only says how far the guest's activity must fall for the solution to be dilute, and any compound that the guest forms with the host would cap it. Values at a temperature count the guest's own harmonic vibrations and its equivalent places, but not the host's vibrations, expansion, melting or changes of phase, which can be worth a decade or two. A relaxation volume is the defect's swelling of the crystal at a fixed shape: the rise in the cell's pressure times its volume, over the bulk modulus for an even scaling of the perfect crystal. A free crystal's can differ much where the crystal is anisotropic or its atoms shift under pressure, and a small one even in sign. The strain energy is roughly what the even swelling would release, and hasn't been taken off.", "known_errors": "We found no sound measurement for this sort of guest and host, so these values are unchecked. In tests, a still finer mesh moved solution and binding energies by up to 0.07 eV (6%) in eight cases, harder datasets at 600 eV by up to 0.04 eV (1%) in six, and a self-consistent density moved five solution energies by up to 0.03 eV (1%). Seventeen metals' vacancies were within 3% of a second program's. The fine mesh's own correction can be 0.6 eV (20 to 60%), so the other methods, which borrow it, aren't wholly independent. The cell's size wasn't tested. Relaxation volumes come from the coarse mesh, and were up to 12% off for five interstitials, and probably about 20% for copper's vacancy, though one doubtful test gave 50%.", "doubts": ["Some of these results are doubtful; see the notes after them."], "host": {"name": "W", "structure": "body-centred cubic", "space_group": "Im-3m (229)", "r²SCAN lattice constants, Å": [3.173, 3.173, 3.173], "r²SCAN bulk modulus, under a uniform stretch with no relaxation, GPa": 321, "supercell": "108 sites, about 13 Å or more from their images"}, "forms": {"as an interstitial": {"solution energy, eV": {"from I₂ gas": {"static": {"r²SCAN": 14.73, "r²SCAN+rVV10": 14.67, "PBEsol": 13.75, "RPBE": 14.11}, "with zero-point energies": {"r²SCAN": 14.77, "r²SCAN+rVV10": 14.71, "PBEsol": 13.79, "RPBE": 14.15}}, "from HI, leaving H₂": {"static": {"r²SCAN": 14.81, "r²SCAN+rVV10": 14.73, "PBEsol": 13.84, "RPBE": 14.15}, "with zero-point energies": {"r²SCAN": 14.84, "r²SCAN+rVV10": 14.77, "PBEsol": 13.88, "RPBE": 14.19}}}, "agreement": "r²SCAN, r²SCAN+rVV10, PBEsol and RPBE put the static solution energy from I₂ gas from 13.75 to 14.73 eV, a spread of 7% of r²SCAN's value.", "log₁₀ of the solubility in this form": {"under I₂": {"100 °C": {"r²SCAN": -203.8, "r²SCAN+rVV10": -203.0, "PBEsol": -190.6, "RPBE": -195.5}, "400 °C": {"r²SCAN": -115.0, "r²SCAN+rVV10": -114.5, "PBEsol": -107.6, "RPBE": -110.4}, "800 °C": {"r²SCAN": -73.7, "r²SCAN+rVV10": -73.4, "PBEsol": -69.1, "RPBE": -70.8}}, "under HI and H₂": {"100 °C": {"r²SCAN": -205.5, "r²SCAN+rVV10": -204.5, "PBEsol": -192.4, "RPBE": -196.7}, "400 °C": {"r²SCAN": -116.1, "r²SCAN+rVV10": -115.6, "PBEsol": -108.9, "RPBE": -111.2}, "800 °C": {"r²SCAN": -74.6, "r²SCAN+rVV10": -74.2, "PBEsol": -70.0, "RPBE": -71.5}}}, "r²SCAN's lowest form": {"form": "The guest lies 1.19 Å from the nearest site, which is one of W. Site with no atom of its own within 0.7 Å: W (1.2 Å from the guest). An atom of W (2.3 Å from the guest) lies off the sites, or shares one.", "guest's nearest atoms' distances, Å": {"W": [2.33, 2.39, 2.39, 2.62, 2.62, 3.02, 3.02, 3.02, 3.02]}, "guest's Bader charge, e": -0.6, "guest's Bader volume, Å³": 17.7, "quanta of the guest's vibrations, meV": [21, 34, 40], "relaxation volume, Å³": 32.1, "strain energy of the fixed cell, eV": 0.6, "atoms around the guest (x y z from it, Å)": "W 1.64 -1.64 0.00; W -0.90 0.90 -2.03; W -0.90 0.90 2.03; W -2.48 -0.83 0.00; W 0.83 2.48 0.00; W -0.73 -2.44 1.62; W 2.44 0.73 -1.62; W 2.44 0.73 1.62; W -0.73 -2.44 -1.62; W -2.35 2.35 0.00; W 0.87 -0.87 3.24; W 0.87 -0.87 -3.24"}}, "at a vacancy": {"lone vacancy's formation energy, eV": {"r²SCAN": 3.56, "r²SCAN+rVV10": 3.71, "PBEsol": 3.41, "RPBE": 3.23}, "solution energy, with the making of the vacancy, eV": {"from I₂ gas": {"static": {"r²SCAN": 5.27, "r²SCAN+rVV10": 5.0, "PBEsol": 4.3, "RPBE": 5.19}, "with zero-point energies": {"r²SCAN": 5.29, "r²SCAN+rVV10": 5.02, "PBEsol": 4.32, "RPBE": 5.21}}, "from HI, leaving H₂": {"static": {"r²SCAN": 5.34, "r²SCAN+rVV10": 5.07, "PBEsol": 4.38, "RPBE": 5.23}, "with zero-point energies": {"r²SCAN": 5.36, "r²SCAN+rVV10": 5.09, "PBEsol": 4.4, "RPBE": 5.25}}}, "binding energy, eV": {"static": {"r²SCAN": 13.03, "r²SCAN+rVV10": 13.37, "PBEsol": 12.87, "RPBE": 12.15}, "with zero-point energies": {"r²SCAN": 13.05, "r²SCAN+rVV10": 13.39, "PBEsol": 12.89, "RPBE": 12.17}}, "agreement": "r²SCAN, r²SCAN+rVV10, PBEsol and RPBE put the static binding energy from 12.15 to 13.37 eV, a spread of 9% of r²SCAN's value.", "log₁₀ of the vacancies per host atom that would trap half of the guests": {"100 °C": {"r²SCAN": -175.6, "r²SCAN+rVV10": -180.2, "PBEsol": -173.4, "RPBE": -163.7}, "400 °C": {"r²SCAN": -97.1, "r²SCAN+rVV10": -99.7, "PBEsol": -95.9, "RPBE": -90.5}, "800 °C": {"r²SCAN": -60.8, "r²SCAN+rVV10": -62.4, "PBEsol": -60.0, "RPBE": -56.6}}, "log₁₀ of the solubility in this form, with vacancies in equilibrium": {"under I₂": {"100 °C": {"r²SCAN": -76.4, "r²SCAN+rVV10": -72.9, "PBEsol": -63.3, "RPBE": -75.4}, "400 °C": {"r²SCAN": -44.5, "r²SCAN+rVV10": -42.6, "PBEsol": -37.3, "RPBE": -44.0}, "800 °C": {"r²SCAN": -29.7, "r²SCAN+rVV10": -28.4, "PBEsol": -25.1, "RPBE": -29.3}}, "under HI and H₂": {"100 °C": {"r²SCAN": -78.1, "r²SCAN+rVV10": -74.4, "PBEsol": -65.1, "RPBE": -76.6}, "400 °C": {"r²SCAN": -45.7, "r²SCAN+rVV10": -43.6, "PBEsol": -38.5, "RPBE": -44.8}, "800 °C": {"r²SCAN": -30.6, "r²SCAN+rVV10": -29.3, "PBEsol": -26.0, "RPBE": -30.0}}}, "in r²SCAN": {"form": "The guest is on a site of W, 0.0 Å from its centre.", "guest's nearest atoms' distances, Å": {"W": [2.79, 2.79, 2.79, 2.79, 2.79, 2.79, 2.79, 2.79, 3.22, 3.22, 3.22, 3.22, 3.22, 3.22]}, "guest's Bader charge, e": -0.56, "guest's Bader volume, Å³": 19.4, "quanta of the guest's vibrations, meV": [18, 18, 18], "relaxation volume, Å³": 4.4, "strain energy of the fixed cell, eV": 0.01, "atoms around the guest (x y z from it, Å)": "W -1.61 -1.61 -1.61; W 1.61 -1.61 1.61; W -1.61 1.61 1.61; W -1.61 -1.61 1.61; W 1.61 1.61 -1.61; W 1.61 -1.61 -1.61; W -1.61 1.61 -1.61; W 1.61 1.61 1.61; W 0.00 -3.22 0.00; W -3.22 0.00 0.00; W 0.00 0.00 3.22; W 3.22 0.00 0.00; W 0.00 0.00 -3.22; W 0.00 3.22 0.00"}}}, "notes_on_the_results": {"doubts": ["The fixed cell holds 0.60 eV of strain with the lowest interstitial, and in a larger one its energy would probably be lower by half of that or more."]}, "run_times": ["a perfect crystal, relaxed in r²SCAN in VASP, 3 runs (1 atoms): 56 to 120 s each on 32 vCPUs (AMD EPYC).", "a perfect crystal, relaxed in PBEsol in VASP, 2 runs (1 atoms): 42 to 55 s each on 32 vCPUs (AMD EPYC).", "a perfect crystal, relaxed in RPBE in VASP, 2 runs (1 atoms): 82 to 168 s each on 32 vCPUs (AMD EPYC, Intel Xeon).", "a perfect crystal, relaxed in r²SCAN+rVV10 in VASP, 2 runs (1 atoms): 68 to 73 s each on 32 vCPUs (AMD EPYC).", "a reference gas, relaxed in r²SCAN in VASP, with its vibrations, 3 runs (2 atoms): 191 to 381 s each on 16 vCPUs (AMD EPYC, Intel Xeon).", "a reference gas, relaxed in PBEsol in VASP, with its vibrations, 3 runs (2 atoms): 65 to 195 s each on 16 vCPUs (AMD EPYC).", "a reference gas, relaxed in RPBE in VASP, with its vibrations, 3 runs (2 atoms): 65 to 102 s each on 16 vCPUs (AMD EPYC).", "a reference gas, relaxed in r²SCAN+rVV10 in VASP, with its vibrations, 3 runs (2 atoms): 435 to 550 s each on 16 vCPUs (AMD EPYC, Intel Xeon).", "single points in r²SCAN and r²SCAN+rVV10 in VASP, with Bader charges by critic2, and r²SCAN's levels on the fine mesh, 5 runs (107 to 109 atoms): 2,873 to 8,415 s each on 32 vCPUs (AMD EPYC, Intel Xeon).", "a PBEsol single point in VASP, on the coarse mesh, 5 runs (107 to 109 atoms): 951 to 1,623 s each on 16 vCPUs (AMD EPYC, Intel Xeon).", "a RPBE single point in VASP, on the coarse mesh, 5 runs (107 to 109 atoms): 1,051 to 1,574 s each on 16 vCPUs (AMD EPYC, Intel Xeon).", "a search for forms and paths with the learned potential PET-OMat-S 1.0, which only proposes structures (109 atoms): 443 s on 8 vCPUs (Intel Xeon).", "a search for forms and paths with the learned potential PET-MAD-S 1.6, which only proposes structures (109 atoms): 560 s on 8 vCPUs (Intel Xeon).", "the choice of the next runs, with any further paths from the learned potential PET-OMat-S 1.0, 3 runs: 2 s each on 4 vCPUs (AMD EPYC).", "a r²SCAN single point in VASP, to screen a proposed structure, 8 runs (107 to 109 atoms): 1,186 to 1,873 s each on 16 vCPUs (AMD EPYC).", "a r²SCAN relaxation in VASP, with the guest's force constants, 2 runs (108 to 109 atoms): 4,405 to 4,774 s each on 32 vCPUs (AMD EPYC).", "a r²SCAN search for a saddle in VASP, with the guest's force constants and a descent to its ends (109 atoms): 5,892 s on 32 vCPUs (AMD EPYC).", "PBEsol single points in VASP, with and without spin, 3 runs (108 to 109 atoms): 2,606 to 3,663 s each on 16 vCPUs (AMD EPYC, Intel Xeon).", "a search for single sites' forms with the learned potential PET-MAD-S 1.6, which only proposes structures (107 atoms): 116 s on 4 vCPUs (AMD EPYC).", "a search for single sites' forms with the learned potential PET-OMat-S 1.0, which only proposes structures (107 atoms): 89 s on 4 vCPUs (AMD EPYC).", "a r²SCAN relaxation in VASP (107 atoms): 1,714 s on 32 vCPUs (AMD EPYC).", "a search for the guest's forms at a vacancy with the learned potential PET-OMat-S 1.0, which only proposes structures (108 atoms): 103 s on 8 vCPUs (AMD EPYC).", "a search for the guest's forms at a vacancy with the learned potential PET-MAD-S 1.6, which only proposes structures (108 atoms): 206 s on 8 vCPUs (AMD EPYC)."]}